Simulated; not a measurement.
{"formula": "La4NiAl12", "space_group": "Im-3m", "property": "plasma frequency and Fermi velocity", "method": {"name": "r²SCAN", "program": "The DFT code and BoltzTraP2 26.3.1", "known_error": "In our tests on 28 metals, its plasma frequencies missed the measured ones by 13% in the median and were mostly too high, most of all in the magnets Fe and FeSn, at 1.7 and 2.6 times the measured."}, "notes": ["BoltzTraP2 interpolated the bands from 2856 irreducible k-points. The sums over the Fermi surface are at 300 K, without spin–orbit coupling. The plasma frequency is Drude's, unscreened. All electrons are taken to have one mean free path λ, which isn't calculated. Correlations that make electrons heavier are left out."], "structure": {"cell": {"a": 8.888}, "sites": [["La", "8c", 0.25, 0.25, 0.25], ["Ni", "2a", 0, 0, 0], ["Al", "12d", 0.25, 0, 0.5], ["Al", "12e", 0.285, 0, 0]], "relaxed_in": "r²SCAN", "starting_structure": "a guess, made by putting other elements into a known structure and scaling its cell"}, "values": {"plasma_frequency_eV": 2.92, "rms_fermi_velocity_1e5_m_per_s": 4.57, "resistivity_times_mean_free_path_1e-16_ohm_m2": 29.5}, "ground_state": {"method": "r²SCAN", "program": "dft", "energy_above_hull_meV_per_atom": 114, "magnetic_order": "none"}, "notes_on_the_results": {"notes": ["On their own k-mesh, these sums have 0.32 states per eV and atom at the Fermi level."]}, "run_times": {"this_property": ["r²SCAN single point with band energies (17 atoms, 5×5×5 k-mesh, bands at 16 k-points): 14 s on 4 vCPUs (AMD EPYC).", "r²SCAN single point with band energies, 13 runs (17 atoms, 5×5×5 k-mesh): from 9 s (bands at 35 k-points) to 54 s (bands at 1,428 k-points) on 16 vCPUs (AMD EPYC), summing to 5.5 min.", "BoltzTraP2, band interpolation and Boltzmann transport, 7 runs (17 atoms, 6 bands): from 5 s (16 irreducible k-points) to 2.6 min (2,856 irreducible k-points) on 4 vCPUs (AMD EPYC), summing to 3.6 min.", "Together these used 1.7 vCPU-hours."]}}